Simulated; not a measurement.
{"formula": "TlCm5Se8", "space_group": "I-4", "property": "Bader charges", "method": {"name": "r²SCAN+rVV10, with Bader's analysis of the density", "program": "our DFT code", "known_error": "In our tests on over 100 crystals, our DFT code's and VASP's mean charges of an element differed by 0.01 e in the median, and by about 0.3 e at most, in perchlorates, where our DFT code's match a calculation with all the electrons."}, "notes": ["A Bader charge is not an oxidation state: in a salt it's usually smaller, and in an alloy it also counts how the atoms share the space.", "Our own script averages the atoms' charges, and gives any maximum of the density on a bond between two like atoms of a non-metal or metalloid to those atoms.", "The values leave out spin–orbit coupling.", "The remaining notes are on the crystal's structure and ground state.", "Nearly all the compounds of Cm from which the hull is built are copies of like elements' compounds, so a missing competing phase is likelier than usual.", "The gap in r²SCAN+rVV10 is typically 20 to 30% too narrow, by our tests.", "r²SCAN+rVV10 can choose the wrong magnetic order, or give one to a crystal that really has none."], "caution": "The crystal's structure or ground state is in some doubt; see the notes after the results.", "values": {"mean_charges_e": {"Tl": 0.5, "Cm": 1.76, "Se": -1.16}, "mean_basin_volumes_Å3": {"Tl": 24.7, "Cm": 20.0, "Se": 28.3}}, "structure": {"cell": {"a": 8.925, "c": 8.812}, "sites": [["Tl", "2a", 0, 0, 0], ["Cm", "2c", 0, 0.5, 0.25], ["Cm", "8g", 0.1348, 0.2546, 0.6283], ["Se", "8g", 0.071, 0.1838, 0.3133], ["Se", "8g", 0.0787, 0.3351, 0.9461]], "relaxed_in": "r²SCAN+rVV10", "starting_structure": "a guess, made by putting other elements into another crystal's structure, with its cell estimated from like compounds, by learned potentials and a fit to DFT's volumes"}, "ground_state": {"method": "r²SCAN+rVV10", "program": "our DFT code", "energy_above_hull_meV_per_atom": 29, "magnetic_order": "ferrimagnetic", "kind_of_order_is_decided_in_this_method": false}, "notes_on_the_results": {"notes": ["The remaining notes are on the crystal's structure and ground state.", "The magnetic order is undecided, since the lowest states are too close to rank with confidence.", "The gap depends on the order: in r²SCAN+rVV10 and on the same k-points, another state, with opposed spins and no net moment, has a gap that is 0.12 eV wider."]}, "run_times": {"this_property": ["Our DFT code, r²SCAN+rVV10 single point with Bader charges (14 atoms, 6×6×6 k-mesh, spin-polarised): 4.3 min on 16 vCPUs (Intel Xeon)."]}}